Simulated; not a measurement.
{"subject": "Diffusion of C along the coincidence interface of Ru(0001) with N-terminated wurtzite AlN(000-1)", "series": ["Solutes and the host's own atoms diffusing along the coincidence interface of Ru(0001) with N-terminated wurtzite AlN(000-1), in which the moving element changes", "Diffusion of C along interfaces of Ru (hcp), in which the liner or cap changes"], "method": "Plane-wave PAW r²SCAN, at a cutoff of 510 eV, with no spin–orbit coupling, zero-point energy, tunnelling or entropy. The periodic cell has 156 sites and one defect, 9.4 Å from its images. Its size is fixed, as are the atoms at its second interface, 15.0 Å away through the Ru and 10.3 Å on the other side. The perfect crystal's cell has 96 sites, and meshes that are about as dense. A learned potential proposed the defect's forms and the hops between them, some of several atoms at once, from 4.5 Å into the Ru, where heights are negative, to 1.0 Å beyond the interface. The guest wasn't tried on the sites of the AlN or inside that, where it may lie lower. An optimiser of ours then relaxed on r²SCAN's forces the forms that might be lowest, and the forms and saddles of the lowest routes, aiming at 0.03 eV/Å, on 6 k-points and with a Gaussian smearing of 0.25 eV. Those runs had no spin. Hops in which atoms pass from site to site in a ring round the cell were left out. Each relaxed hop was traced from end to end, in steps that move no atom by more than about 1 Å, so a short one may have no points but its ends and its top. No frequencies were calculated. Each energy is a single point on 31 k-points, with a search for lower electronic states, extrapolated from a smearing of 0.15 eV. There the program solves a few k-points and interpolates to the rest, and the search's trials take a coarser mesh. The other methods are such single points on r²SCAN's deciding structures, on 31 k-points, scaled to their own volume of Ru: PBEsol (480 eV, lengths × 0.9954) and RPBE (480 eV, lengths × 1.0116). Lengths, charges and moments are r²SCAN's. A route is a chain of hops that carries C on without end, at least partly along the named direction, and its migration barrier is its highest point over that defect's lowest form. Each activation energy counts from the lowest state in its own cell, so where the interface binds the mover it can have a higher one than the crystal and still carry more. An activation energy adds the cost of forming that defect from the lowest state of C in the same cell, with the host's atoms taken from or given to the perfect crystal. C was made to travel only as an interstitial.", "known_errors": "In random cases without a gap, a second search, twice as hard and on another potential, changed the easiest direction's value by 0.03 eV on average (2% of the mean value), and by over 0.1 eV in 4 of 32, and the other direction's by 0.02 eV on average (1% of the mean value), and by over 0.1 eV in 3 of 32. In tests, mostly of metals' grain boundaries, a new search in a cell of about twice the area changed the easiest direction's value by 0.15 eV on average (8% of the mean value), and by over 0.1 eV in 7 of 12, and the other direction's by 0.13 eV on average (6% of the mean value), and by over 0.1 eV in 3 of 11. One ordered boundary or interface at 0 K isn't a real one, which is more disordered and has many routes.", "lab_check": "This sort missed its lab check, of activation energies along wires' interfaces. Differences between liners or caps were off by 0.39 eV, or 128% of their measured size. Real liners and caps are often amorphous, and ours are crystals.", "clean_interface": {"method": "r²SCAN", "surface_cells_of_wire_and_partner": [4, 3], "angle_between_their_shortest_lattice_vectors_deg": 30.0, "wire_strain_percent": 0, "partner_principal_strains_percent": [0.5, 0.5], "wire_thickness_A": 15.0, "partner_thickness_A": 10.3, "wire_atoms_in_a_full_layer": 12, "wire_atoms_added_at_the_interface": 0, "wires_outer_layers": [{"atoms": 12, "spacing_from_the_partners_first_layer_A": 2.09}], "pairs_across_the_interface": {"Ru-Al": {"shortest_A": 2.83, "within_3.2_A": {"pairs_per_nm2": 11.8, "mean_A": 2.83}}, "Ru-N": {"shortest_A": 2.2, "within_2.6_A": {"pairs_per_nm2": 11.8, "mean_A": 2.2}}}, "work_of_separation_J_m2": 3.52, "work_of_parting_one_layer_within_the_wire_J_m2": 5.36, "found_by": "learned potentials' searches over translations and the number of the wire's atoms, with the lowest forms relaxed in r²SCAN. The orientation and termination were chosen, and the interface was kept sharp."}, "in_the_perfect_crystal": [{"defect": "C on a site", "searched": {"PET-MAD": {"starts": 5, "forms": 1}, "r²SCAN": {"forms": 1}}, "forms": [{"form": "A", "C": {"neighbours_A": {"Ru": [1.97, 1.97, 1.98, 1.98, 2.21]}, "next_atom_beyond_those_A": 3.15, "Voronoi_volume_A3": 11.5, "from_the_nearest_Ru_site_A": 1.59, "Bader_charge_e": -0.76}, "over_the_lowest_form_eV": {"r²SCAN": 0.0}}], "lowest_form_over_the_lowest_state_of_C_here_eV": {"r²SCAN": 1.9, "PBEsol": 2.12, "RPBE": 1.84}}, {"defect": "C as an interstitial", "searched": {"PET-MAD": {"starts": 23, "forms": 2, "paths": 15}, "r²SCAN": {"forms": 1, "paths": 1, "further_tops_looked_at": 1}}, "forms": [{"form": "A", "C": {"neighbours_A": {"Ru": [2.0, 2.0, 2.0, 2.0, 2.0, 2.0]}, "next_atom_beyond_those_A": 3.34, "Voronoi_volume_A3": 8.0, "Bader_charge_e": -0.9}, "over_the_lowest_form_eV": {"r²SCAN": 0.0}}], "lowest_form_over_the_lowest_state_of_C_here_eV": {"r²SCAN": 0.0, "PBEsol": 0.0, "RPBE": 0.0}, "main_hops": [{"hop": 1, "between_forms": ["A", "A"], "atoms_that_move_A": [["C", 2.13]], "C_at_the_top": {"neighbours_A": {"Ru": [1.83, 1.83, 1.83]}, "next_atom_beyond_those_A": 2.65, "Voronoi_volume_A3": 9.3, "Bader_charge_e": -0.63}, "top_over_its_two_ends_eV": {"r²SCAN": [1.46, 1.46]}, "top_over_the_lowest_form_eV": {"r²SCAN": 1.46}}], "lowest_route_in_any_direction": {"hops_in_a_repeat": 2, "repeat_A": 4.26, "highest_hop": 1, "migration_barrier_eV": {"r²SCAN": 1.46, "PBEsol": 1.58, "RPBE": 1.39}}}], "at_the_interface": [{"defect": "C on a site", "searched": {"PET-MAD": {"starts": 20, "forms": 8}, "r²SCAN": {"forms": 2}}, "forms": [{"form": "A", "C": {"height_A": -1.39, "neighbours_A": {"Ru": [2.01, 2.01, 2.03, 2.07]}, "next_atom_beyond_those_A": 2.47, "Voronoi_volume_A3": 11.8, "from_the_nearest_Ru_site_A": 1.0, "Bader_charge_e": -0.68}, "over_the_lowest_form_eV": {"r²SCAN": 0.0}}], "lowest_form_over_the_lowest_state_of_C_here_eV": {"r²SCAN": 0.75, "PBEsol": 0.82, "RPBE": 0.67}}, {"defect": "C as an interstitial", "searched": {"PET-MAD": {"starts": 82, "forms": 13, "paths": 112}, "r²SCAN": {"forms": 5, "paths": 6, "further_tops_looked_at": 8}}, "forms": [{"form": "A", "C": {"height_A": -0.06, "neighbours_A": {"N": [1.4]}, "next_atom_beyond_those_A": 1.93, "Voronoi_volume_A3": 8.7, "Bader_charge_e": -0.18}, "over_the_lowest_form_eV": {"r²SCAN": 0.0}}, {"form": "B", "C": {"height_A": -1.84, "neighbours_A": {"Ru": [1.91, 1.96, 1.97, 2.02, 2.08, 2.11]}, "next_atom_beyond_those_A": 3.1, "Voronoi_volume_A3": 8.1, "Bader_charge_e": -0.86}, "over_the_lowest_form_eV": {"r²SCAN": 0.58}}, {"form": "C", "C": {"height_A": -2.1, "neighbours_A": {"Ru": [1.87, 1.95, 1.95, 1.95]}, "next_atom_beyond_those_A": 2.79, "Voronoi_volume_A3": 9.8, "Bader_charge_e": -0.66}, "atoms_between_sites": ["C", "Ru"], "host_atoms_well_off_their_sites": 1, "over_the_lowest_form_eV": {"r²SCAN": 0.79}}, {"form": "D", "C": {"height_A": -0.96, "neighbours_A": {"Ru": [1.84, 1.84, 1.84, 2.13]}, "next_atom_beyond_those_A": 2.74, "Voronoi_volume_A3": 9.8, "Bader_charge_e": -0.6}, "over_the_lowest_form_eV": {"r²SCAN": 1.43}}], "lowest_form_over_the_lowest_state_of_C_here_eV": {"r²SCAN": 0.0, "PBEsol": 0.0, "RPBE": 0.0}, "main_hops": [{"hop": 1, "between_forms": ["B", "C"], "atoms_that_move_A": [["C", 1.51]], "C_at_the_top": {"height_A": -1.91, "neighbours_A": {"Ru": [1.86, 1.92, 1.96]}, "next_atom_beyond_those_A": 2.16, "Voronoi_volume_A3": 9.3, "Bader_charge_e": -0.73}, "top_over_its_two_ends_eV": {"r²SCAN": [0.57, 0.36]}, "top_over_the_lowest_form_eV": {"r²SCAN": 1.15}}, {"hop": 2, "between_forms": ["B", "D"], "atoms_that_move_A": [["C", 1.86]], "C_at_the_top": {"height_A": -1.57, "neighbours_A": {"Ru": [1.85, 1.87, 1.88]}, "next_atom_beyond_those_A": 2.22, "Voronoi_volume_A3": 9.6, "Bader_charge_e": -0.68}, "top_over_its_two_ends_eV": {"r²SCAN": [0.96, 0.12]}, "top_over_the_lowest_form_eV": {"r²SCAN": 1.55}}], "lowest_route_along_[2-1-10]": {"hops_in_a_repeat": 4, "repeat_A": {"[2-1-10]": 2.71, "[01-10]": 4.68}, "highest_hop": 2, "migration_barrier_eV": {"r²SCAN": 1.55, "PBEsol": 1.68, "RPBE": 1.46}}, "lowest_route_along_[01-10]": {"hops_in_a_repeat": 4, "repeat_A": {"[2-1-10]": 2.71, "[01-10]": 4.68}, "highest_hop": 2, "migration_barrier_eV": {"r²SCAN": 1.55, "PBEsol": 1.68, "RPBE": 1.46}}}], "result": {"in the perfect crystal": {"carried_in_r²SCAN_by": "C as an interstitial", "activation_energy_eV": {"r²SCAN": 1.46, "PBEsol": 1.58, "RPBE": 1.39}}, "along [2-1-10]": {"carried_in_r²SCAN_by": "C as an interstitial", "activation_energy_eV": {"r²SCAN": 1.55, "PBEsol": 1.68, "RPBE": 1.46}}, "along [01-10]": {"carried_in_r²SCAN_by": "C as an interstitial", "activation_energy_eV": {"r²SCAN": 1.55, "PBEsol": 1.68, "RPBE": 1.46}}, "segregation_energy_eV_negative_if_bound": {"r²SCAN": -0.72, "PBEsol": -0.6, "RPBE": -0.58}, "easiest_top_over_the_lowest_state_in_the_perfect_crystal_eV": {"r²SCAN": 0.83, "PBEsol": 1.08, "RPBE": 0.88}, "easiest_direction_less_the_perfect_crystal_eV": {"r²SCAN": 0.09, "PBEsol": 0.1, "RPBE": 0.07}, "agreement": "The methods agree on the sign. In r²SCAN, PBEsol and RPBE the activation energy is higher along the interface. They span 0.03 eV, or 30% of the largest.", "with_the_segregation_energy_counted": {"about": "That difference plus the segregation energy is the change in the activation energy of the flux of C, while it's dilute and in equilibrium with the perfect crystal. A strongly bound one soon fills its sites, and then gains less.", "easiest_direction_less_the_perfect_crystal_eV": {"r²SCAN": -0.63, "PBEsol": -0.5, "RPBE": -0.51}, "agreement": "The methods agree on the sign. In r²SCAN, PBEsol and RPBE that flux has a lower activation energy along the interface. They span 0.13 eV, or 21% of the largest."}, "log10_rates": {"about": "The common logarithm of (kT/h) exp(−E/kT), per second, with that activation energy as E. The prefactor is assumed, and entropies and correlation are left out, so it may be off by a few powers of ten.", "at_100_C": {"easiest direction": {"r²SCAN": -8.0, "PBEsol": -9.8, "RPBE": -6.8, "spread": 3.0}, "perfect crystal": {"r²SCAN": -6.8, "PBEsol": -8.4, "RPBE": -5.9, "spread": 2.5}}, "at_400_C": {"easiest direction": {"r²SCAN": 1.5, "PBEsol": 0.6, "RPBE": 2.2, "spread": 1.6}, "perfect crystal": {"r²SCAN": 2.2, "PBEsol": 1.3, "RPBE": 2.7, "spread": 1.4}}}}, "structures": {"of": "C as an interstitial, at the interface, relaxed in r²SCAN", "cell_A": [[8.1129, 4.684, 0.0], [-8.1129, 4.684, 0.0], [0.0, 0.0, 25.2926]], "interface_at_z_A": 12.65, "symbols": "Ru Ru Ru Ru N N N Al Al Al Ru Ru Ru Ru N N N Al Al Al Ru Ru Ru Ru N N N Al Al Al Ru Ru Ru Ru Ru Ru Ru Ru Ru Ru Ru Ru Ru Ru Ru Ru Ru Ru Ru Ru Ru Ru Ru Ru N N N Al Al Al N N N Al Al Al N N N Al Al Al Ru Ru Ru Ru Ru Ru Ru Ru Ru Ru Ru Ru Ru Ru Ru Ru Ru Ru Ru Ru Ru Ru Ru Ru N N N Al Al Al N N N Al Al Al N N N Al Al Al Ru Ru Ru Ru Ru Ru Ru Ru Ru Ru Ru Ru Ru Ru Ru Ru Ru Ru Ru Ru Ru Ru Ru Ru N N N Al Al Al N N N Al Al Al N N N Al Al Al C", "lowest_form_A": [[0.45, 0.8, 24.23], [-0.9, 3.12, 24.23], [1.81, 3.13, 24.2], [3.17, 0.78, 24.23], [3.61, 0.01, 21.11], [-1.79, 3.13, 21.11], [0.91, 1.56, 21.11], [2.7, 1.58, 21.74], [2.7, 4.67, 21.74], [0.03, 3.13, 21.74], [-2.25, 5.48, 24.23], [-3.6, 7.8, 24.23], [-0.89, 7.81, 24.2], [0.47, 5.47, 24.23], [0.9, 4.7, 21.11], [-4.49, 7.81, 21.11], [-1.8, 6.24, 21.11], [-0.0, 6.27, 21.74], [-0.0, 9.36, 21.74], [-2.68, 7.81, 21.74], [3.16, 5.48, 24.23], [1.8, 7.8, 24.23], [4.51, 7.81, 24.2], [5.88, 5.47, 24.23], [6.31, 4.7, 21.11], [0.92, 7.81, 21.11], [3.61, 6.24, 21.11], [5.41, 6.27, 21.74], [5.41, 9.36, 21.74], [2.73, 7.81, 21.74], [-0.9, 1.55, 1.01], [-2.27, 3.9, 1.01], [0.44, 3.87, 1.0], [1.82, 1.55, 1.01], [0.44, 0.75, 3.12], [-0.92, 3.09, 3.13], [1.78, 3.09, 3.13], [3.14, 0.74, 3.12], [-0.93, 1.5, 5.26], [-2.29, 3.84, 5.27], [0.42, 3.84, 5.26], [1.78, 1.5, 5.27], [0.41, 0.69, 7.38], [-0.94, 3.04, 7.39], [1.76, 3.04, 7.4], [3.11, 0.7, 7.4], [-0.94, 1.42, 9.5], [-2.32, 3.82, 9.5], [0.41, 3.82, 9.51], [1.72, 1.44, 9.52], [0.33, 0.56, 11.6], [-1.06, 2.94, 11.48], [1.84, 2.93, 11.58], [3.06, 0.76, 11.56], [2.76, 1.69, 13.63], [0.08, 0.16, 13.72], [0.11, 3.32, 13.92], [3.67, 0.12, 14.21], [-1.78, 3.26, 14.3], [1.0, 1.64, 14.3], [3.65, 0.09, 16.13], [-1.75, 3.21, 16.17], [0.96, 1.66, 16.18], [2.76, 1.64, 16.74], [0.05, 0.08, 16.74], [0.06, 3.22, 16.76], [2.74, 1.61, 18.64], [0.03, 0.05, 18.63], [0.04, 3.18, 18.64], [3.63, 0.05, 19.22], [-1.77, 3.17, 19.22], [0.93, 1.6, 19.22], [-3.61, 6.23, 1.01], [-4.98, 8.59, 1.01], [-2.27, 8.55, 1.01], [-0.88, 6.23, 1.01], [-2.26, 5.44, 3.12], [-3.63, 7.77, 3.12], [-0.92, 7.77, 3.12], [0.44, 5.42, 3.13], [-3.64, 6.19, 5.25], [-4.99, 8.53, 5.27], [-2.28, 8.52, 5.26], [-0.93, 6.19, 5.27], [-2.3, 5.39, 7.38], [-3.65, 7.72, 7.4], [-0.94, 7.72, 7.41], [0.4, 5.39, 7.41], [-3.66, 6.15, 9.52], [-5.0, 8.49, 9.52], [-2.3, 8.5, 9.52], [-0.97, 6.12, 9.56], [-2.4, 5.28, 11.59], [-3.54, 7.7, 11.57], [-0.98, 7.69, 11.55], [0.35, 5.5, 11.69], [0.08, 6.36, 13.73], [-2.63, 4.81, 13.71], [-2.64, 7.9, 13.66], [1.06, 4.92, 14.38], [-4.43, 7.93, 14.23], [-1.73, 6.35, 14.25], [0.98, 4.8, 16.24], [-4.46, 7.89, 16.14], [-1.74, 6.34, 16.16], [0.05, 6.35, 16.76], [-2.66, 4.78, 16.74], [-2.66, 7.89, 16.73], [0.03, 6.3, 18.65], [-2.68, 4.73, 18.63], [-2.67, 7.86, 18.63], [0.94, 4.74, 19.22], [-4.47, 7.85, 19.22], [-1.78, 6.29, 19.22], [1.8, 6.23, 1.01], [0.43, 8.59, 1.01], [3.14, 8.55, 1.01], [4.53, 6.23, 1.01], [3.14, 5.44, 3.12], [1.78, 7.77, 3.12], [4.49, 7.77, 3.12], [5.85, 5.42, 3.12], [1.77, 6.18, 5.26], [0.42, 8.52, 5.26], [3.12, 8.53, 5.26], [4.48, 6.19, 5.25], [3.1, 5.38, 7.38], [1.76, 7.71, 7.41], [4.46, 7.72, 7.39], [5.81, 5.38, 7.39], [1.74, 6.13, 9.57], [0.41, 8.46, 9.53], [3.1, 8.5, 9.52], [4.43, 6.14, 9.5], [3.07, 5.28, 11.62], [1.86, 7.71, 11.59], [4.42, 7.68, 11.52], [5.74, 5.45, 11.56], [5.52, 6.37, 13.64], [2.82, 4.84, 13.75], [2.76, 7.91, 13.67], [6.38, 4.79, 14.23], [0.96, 7.94, 14.24], [3.71, 6.38, 14.24], [6.36, 4.77, 16.14], [0.95, 7.9, 16.15], [3.68, 6.35, 16.15], [5.47, 6.32, 16.75], [2.79, 4.78, 16.76], [2.76, 7.9, 16.73], [5.44, 6.3, 18.64], [2.75, 4.74, 18.64], [2.74, 7.86, 18.63], [6.34, 4.73, 19.22], [0.94, 7.86, 19.22], [3.64, 6.29, 19.22], [0.33, 3.69, 12.59]], "top_of_the_easiest_route_A": [[0.45, 0.8, 24.23], [-0.9, 3.12, 24.23], [1.81, 3.13, 24.2], [3.17, 0.78, 24.23], [3.61, 0.01, 21.11], [-1.79, 3.13, 21.11], [0.91, 1.56, 21.11], [2.7, 1.58, 21.74], [2.7, 4.67, 21.74], [0.03, 3.13, 21.74], [-2.25, 5.48, 24.23], [-3.6, 7.8, 24.23], [-0.89, 7.81, 24.2], [0.47, 5.47, 24.23], [0.9, 4.7, 21.11], [-4.49, 7.81, 21.11], [-1.8, 6.24, 21.11], [-0.0, 6.27, 21.74], [-0.0, 9.36, 21.74], [-2.68, 7.81, 21.74], [3.16, 5.48, 24.23], [1.8, 7.8, 24.23], [4.51, 7.81, 24.2], [5.88, 5.47, 24.23], [6.31, 4.7, 21.11], [0.92, 7.81, 21.11], [3.61, 6.24, 21.11], [5.41, 6.27, 21.74], [5.41, 9.36, 21.74], [2.73, 7.81, 21.74], [-0.89, 1.56, 1.01], [-2.26, 3.92, 1.01], [0.45, 3.88, 1.01], [1.84, 1.57, 1.01], [0.47, 0.78, 3.12], [-0.9, 3.12, 3.13], [1.81, 3.12, 3.12], [3.17, 0.77, 3.12], [-0.89, 1.55, 5.24], [-2.25, 3.9, 5.27], [0.46, 3.9, 5.25], [1.83, 1.56, 5.25], [0.5, 0.75, 7.3], [-0.88, 3.13, 7.38], [1.81, 3.11, 7.4], [3.16, 0.78, 7.4], [-0.89, 1.52, 9.32], [-2.2, 3.88, 9.53], [0.44, 3.94, 9.55], [1.76, 1.56, 9.52], [0.35, 0.7, 11.6], [-0.66, 3.42, 11.98], [1.83, 3.11, 11.54], [3.06, 0.91, 11.58], [2.72, 1.59, 13.67], [0.02, 0.06, 13.72], [-0.02, 3.17, 13.88], [3.61, 0.03, 14.23], [-1.85, 3.14, 14.36], [0.93, 1.59, 14.28], [3.61, 0.02, 16.15], [-1.82, 3.15, 16.23], [0.92, 1.58, 16.18], [2.72, 1.58, 16.74], [0.02, 0.02, 16.76], [0.01, 3.15, 16.75], [2.71, 1.58, 18.64], [0.01, 0.01, 18.65], [0.01, 3.14, 18.64], [3.61, 0.02, 19.22], [-1.8, 3.14, 19.21], [0.91, 1.58, 19.22], [-3.6, 6.24, 1.01], [-4.96, 8.61, 1.01], [-2.25, 8.57, 1.01], [-0.87, 6.25, 1.01], [-2.24, 5.47, 3.12], [-3.61, 7.8, 3.12], [-0.89, 7.8, 3.12], [0.46, 5.46, 3.12], [-3.59, 6.24, 5.26], [-4.95, 8.58, 5.27], [-2.25, 8.57, 5.25], [-0.89, 6.23, 5.27], [-2.25, 5.45, 7.41], [-3.6, 7.79, 7.4], [-0.89, 7.8, 7.39], [0.46, 5.46, 7.42], [-3.62, 6.23, 9.52], [-4.94, 8.57, 9.52], [-2.27, 8.61, 9.49], [-0.93, 6.25, 9.52], [-2.34, 5.39, 11.6], [-3.5, 7.78, 11.57], [-0.94, 7.86, 11.53], [0.36, 5.71, 11.62], [0.02, 6.27, 13.72], [-2.69, 4.71, 13.7], [-2.7, 7.84, 13.68], [0.92, 4.74, 14.3], [-4.5, 7.84, 14.24], [-1.79, 6.28, 14.24], [0.91, 4.71, 16.19], [-4.5, 7.83, 16.15], [-1.8, 6.27, 16.15], [0.0, 6.27, 16.74], [-2.71, 4.72, 16.75], [-2.7, 7.82, 16.75], [0.0, 6.26, 18.64], [-2.7, 4.7, 18.64], [-2.7, 7.82, 18.64], [0.9, 4.7, 19.21], [-4.5, 7.82, 19.22], [-1.8, 6.26, 19.22], [1.81, 6.25, 1.01], [0.44, 8.61, 1.01], [3.15, 8.57, 1.01], [4.54, 6.25, 1.01], [3.17, 5.47, 3.12], [1.81, 7.8, 3.12], [4.52, 7.8, 3.12], [5.87, 5.46, 3.13], [1.81, 6.24, 5.26], [0.46, 8.57, 5.25], [3.16, 8.58, 5.26], [4.51, 6.24, 5.26], [3.15, 5.46, 7.41], [1.82, 7.79, 7.4], [4.51, 7.8, 7.4], [5.84, 5.44, 7.36], [1.8, 6.26, 9.55], [0.47, 8.58, 9.52], [3.15, 8.62, 9.51], [4.49, 6.22, 9.55], [3.02, 5.34, 11.61], [1.95, 7.83, 11.6], [4.49, 7.85, 11.55], [5.57, 5.48, 11.92], [5.41, 6.23, 13.86], [2.7, 4.73, 13.71], [2.7, 7.83, 13.68], [6.35, 4.68, 14.33], [0.91, 7.85, 14.24], [3.59, 6.27, 14.28], [6.33, 4.69, 16.21], [0.9, 7.83, 16.16], [3.6, 6.27, 16.18], [5.4, 6.25, 16.76], [2.71, 4.7, 16.75], [2.7, 7.83, 16.74], [5.41, 6.26, 18.65], [2.71, 4.69, 18.65], [2.71, 7.82, 18.64], [6.32, 4.7, 19.22], [0.91, 7.82, 19.22], [3.61, 6.26, 19.22], [-1.38, 1.99, 11.08]]}, "run_times": ["search for forms and paths on the learned potential PET-MAD, 19 runs (96 to 157 atoms): 2 to 474 s each on 8 vCPUs (AMD EPYC, Intel Xeon).", "search for forms and paths on the learned potential PET-MAD (157 atoms): 2,728 s on 16 vCPUs (AMD EPYC).", "r²SCAN relaxations of forms, paths and saddles in the DFT code, 25 runs (96 to 157 atoms): 248 to 9,453 s each on 8 vCPUs (AMD EPYC, AMD EPYC 9755, Intel Xeon).", "r²SCAN single point, with a search for lower electronic states, in the DFT code, 7 runs (156 to 157 atoms): 48 to 60 s each on one H100.", "PBEsol stresses of the perfect crystal, for its lattice, in the DFT code (2 atoms): 13 s on 16 vCPUs (AMD EPYC).", "PBEsol single point, with a search for lower electronic states, in the DFT code, 3 runs (156 to 157 atoms): 25 to 26 s each on one H100.", "RPBE stresses of the perfect crystal, for its lattice, in the DFT code (2 atoms): 13 s on 16 vCPUs (AMD EPYC).", "RPBE single point, with a search for lower electronic states, in the DFT code, 3 runs (156 to 157 atoms): 29 to 31 s each on one H100.", "r²SCAN single point, with a search for lower electronic states, in the DFT code (156 atoms): 51 s on one H200.", "PBEsol single point, with a search for lower electronic states, in the DFT code (156 atoms): 24 s on one H200.", "RPBE single point, with a search for lower electronic states, in the DFT code (156 atoms): 26 s on one H200.", "r²SCAN single point, with a search for lower electronic states, in the DFT code, 4 runs (96 to 97 atoms): 584 to 2,350 s each on 8 vCPUs (AMD EPYC, Intel Xeon).", "PBEsol single point, with a search for lower electronic states, in the DFT code, 4 runs (96 to 97 atoms): 355 to 608 s each on 8 vCPUs (AMD EPYC).", "RPBE single point, with a search for lower electronic states, in the DFT code, 4 runs (96 to 97 atoms): 338 to 861 s each on 8 vCPUs (AMD EPYC, Intel Xeon)."]}